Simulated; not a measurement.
{"step": "SiCl3I* → SiCl3* + I*", "face": "NiSi(010)", "method": "r²SCAN+rVV10 single points in two plane-wave PAW programs, our DFT code and VASP 6.6.1 (at 600 eV, mostly on its GW or hard potentials, with real-space projectors and from a rough start in RPBE), on a saddle and the minima on its two sides, as rev-vdW-DF2 made them from a learned potential's path. They share the slab of 80 atoms, the k-mesh and the smearing. Both values are without spin, so that they can be compared. rev-vdW-DF2 found no moment at the saddle, though r²SCAN may have a lower, magnetic state. The minima needn't be the lowest states of the reactants and products, and a star marks what is adsorbed. This tests the programs, and says nothing of the functional's own error.", "bonded": {"before": "I to 1 Ni", "top": "I to 1 Ni", "after": "Si to 1 Si; Cl to 1 Ni; I to 2 Ni and 1 Si"}, "top_above_the_minimum_before_it_eV": {"our DFT code": 0.317, "VASP": 0.325, "difference": "0.008 eV, 2.5% of their mean size"}, "top_above_the_minimum_after_it_eV": {"our DFT code": 1.826, "VASP": 1.825, "difference": "0.001 eV, 0.1% of their mean size"}, "run_times": ["r²SCAN+rVV10 single point on a slab in our DFT code, with a search for lower electronic states, 3 runs (85 atoms): 205 to 535 s each on 16 vCPUs (Intel Xeon)."]}